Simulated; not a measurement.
{"subject": "Diffusion of the Al interstitial along the Σ3 (112)[1-10] symmetric tilt boundary of RhAl (CsCl type)", "series": ["Interstitials diffusing along the Σ3 (112)[1-10] symmetric tilt boundary of RhAl (CsCl type), in which the moving element changes", "Diffusion of the Al interstitial along grain boundaries of RhAl (CsCl type), in which the boundary changes"], "method": "Plane-wave PAW r²SCAN, at a cutoff of 450 eV, with no spin–orbit coupling, zero-point energy, tunnelling or entropy. The periodic cell has 192 sites and one defect, 9.9 Å from its images. Its size is fixed, as are the atoms at its second boundary, 14.8 Å away. The perfect crystal's cell has 128 sites, and meshes that are about as dense. The perfect crystal's lowest form was also relaxed in r²SCAN in a cell of 432 sites. That changes its lowest energy by -0.38 eV in r²SCAN, and the segregation energies count from there. PBEsol and RPBE take r²SCAN's change. The perfect crystal's barriers are still the smaller cell's. A learned potential proposed the defect's forms and the hops between them, some of several atoms at once, within about 4.5 Å of the boundary. An optimiser of ours then relaxed on r²SCAN's forces the forms that might be lowest, and the forms and saddles of the lowest routes, aiming at 0.03 eV/Å, on 4 k-points and with a Gaussian smearing of 0.25 eV. Those runs had no spin. Hops in which atoms pass from site to site in a ring round the cell, or that take an antisite about half its width from the rest of the defect, were left out. Each relaxed hop was traced from end to end, in steps that move no atom by more than about 1 Å, so a short one may have no points but its ends and its top. No frequencies were calculated. Each energy is a single point on 22 k-points, with a search for lower electronic states, extrapolated from a smearing of 0.15 eV. There the program solves a few k-points and interpolates to the rest, and the search's trials take a coarser mesh. The other methods are such single points on r²SCAN's deciding structures, on 22 k-points, scaled to their own volume of RhAl: PBEsol (360 eV, lengths × 0.9977) and RPBE (360 eV, lengths × 1.0142). Lengths, charges and moments are r²SCAN's. A route is a chain of hops that carries the defect on without end, at least partly along the named direction, and its migration barrier is its highest point over that defect's lowest form. Forms with Al on the other element's site, beside an extra atom of that, were sought too, and a barrier counts from one if it's lowest. Hops to them weren't sought systematically, though any that turned up count, and that atom wasn't followed away. The clean boundary has the crystal's composition, and a strongly bound defect may mean that a real one doesn't. Each migration barrier counts from the lowest state in its own cell, so where the boundary binds the mover it can have a higher one than the crystal and still carry more.", "known_errors": "In random cases without a gap, a second search, twice as hard and on another potential, changed the easiest direction's value by 0.03 eV on average (2% of the mean value), and by over 0.1 eV in 4 of 32, and the other direction's by 0.02 eV on average (1% of the mean value), and by over 0.1 eV in 3 of 32. In tests, mostly of metals' grain boundaries, a new search in a cell of about twice the area changed the easiest direction's value by 0.15 eV on average (8% of the mean value), and by over 0.1 eV in 7 of 12, and the other direction's by 0.13 eV on average (6% of the mean value), and by over 0.1 eV in 3 of 11. One ordered boundary or interface at 0 K isn't a real one, which is more disordered and has many routes. ", "lab_check": "Too few measurements could be compared to pass or fail our migration barriers in conducting compounds. The mean error of r²SCAN was 1.56 eV for 3 loosely measured activation energies of guests in films of TiN (205% of their size, with all of ours too high). Such measurements disagree widely, and a film may have open gaps between its grains.", "clean_boundary": {"method": "r²SCAN", "crystal": "CsCl type", "sigma": 3, "disorientation_deg": 60.0, "energy_J_m2": 0.646, "excess_volume_A": 0.18, "work_of_separation_J_m2": 3.93, "roomiest_hole_radius_A": 1.9, "roomiest_hole_radius_in_the_bulk_A": 1.67, "repeat_in_coincidence_cells": 1, "found_by": "A search of 1,212 trials on interatomic potentials, ranked by the learned PET-MAD, varied the grains' slide, the boundary's number of atoms and its repeat, at the crystal's composition. r²SCAN relaxed the lowest candidates, and this is the lowest of those that ended soundly, or the simplest that ties with it."}, "doubts": ["Some of these results are doubtful; see the notes after them."], "in_the_perfect_crystal": [{"defect": "the Al interstitial", "searched": {"PET-MAD": {"starts": 99, "forms": 3, "paths": 183}, "r²SCAN": {"forms": 2, "paths": 9, "further_tops_looked_at": 12}}, "forms": [{"form": "A", "atoms_between_sites": ["Al", "Al"], "Al_atom_farthest_off_a_site": {"neighbours_A": {"Rh": [2.2, 2.2, 2.67, 2.68, 2.68, 2.68], "Al": [2.2, 2.48, 2.48]}, "next_atom_beyond_those_A": 3.06, "Voronoi_volume_A3": 11.5, "from_the_nearest_Al_site_A": 1.1}, "host_atoms_well_off_their_sites": 2, "over_the_lowest_form_eV": {"r²SCAN": 0.0}}, {"form": "B", "atoms_between_sites": ["Al", "Rh"], "Al_atom_farthest_off_a_site": {"neighbours_A": {"Rh": [2.1, 2.37, 2.38], "Al": [2.31, 2.31]}, "next_atom_beyond_those_A": 2.74, "Voronoi_volume_A3": 11.7, "from_the_nearest_Al_site_A": 1.82, "Bader_charge_e": 1.65}, "host_atoms_well_off_their_sites": 2, "over_the_lowest_form_eV": {"r²SCAN": 0.0}}], "main_hops": [{"hop": 1, "between_forms": ["B", "A"], "atoms_that_move_A": [["Al", 1.03]], "Al_at_the_top": {"neighbours_A": {"Rh": [2.11, 2.28, 2.48], "Al": [2.21, 2.41, 2.55]}, "next_atom_beyond_those_A": 2.71, "Voronoi_volume_A3": 11.6}, "top_over_its_two_ends_eV": {"r²SCAN": [0.19, 0.19]}, "top_over_the_lowest_form_eV": {"r²SCAN": 0.19}}], "lowest_route_in_any_direction": {"hops_in_a_repeat": 4, "repeat_A": 4.21, "highest_hop": 1, "migration_barrier_eV": {"r²SCAN": 0.19, "PBEsol": 0.19, "RPBE": 0.18}}}], "at_the_boundary": [{"defect": "the Al interstitial", "searched": {"PET-MAD": {"starts": 204, "forms": 10, "paths": 120}, "r²SCAN": {"forms": 8, "paths": 6, "further_tops_looked_at": 6}}, "forms": [{"form": "A", "atoms_between_sites": ["Al"], "Al_atom_farthest_off_a_site": {"height_A": 0.0, "neighbours_A": {"Rh": [2.2, 2.2, 2.2, 2.63], "Al": [2.42, 2.42, 2.59]}, "next_atom_beyond_those_A": 2.87, "Voronoi_volume_A3": 11.5, "from_the_nearest_Al_site_A": 2.08}, "host_atoms_well_off_their_sites": 1, "over_the_lowest_form_eV": {"r²SCAN": 0.0}}, {"form": "B", "atoms_between_sites": ["Al", "Al"], "Al_atom_farthest_off_a_site": {"height_A": 0.0, "neighbours_A": {"Rh": [2.25, 2.25], "Al": [2.26]}, "next_atom_beyond_those_A": 2.49, "Voronoi_volume_A3": 12.1, "from_the_nearest_Al_site_A": 1.15}, "host_atoms_well_off_their_sites": 2, "over_the_lowest_form_eV": {"r²SCAN": 0.2}}, {"form": "C", "atoms_between_sites": ["Al"], "Al_atom_farthest_off_a_site": {"height_A": 0.0, "neighbours_A": {"Rh": [2.26, 2.26, 2.62, 2.64], "Al": [2.27, 2.27, 2.5, 2.52]}, "next_atom_beyond_those_A": 3.27, "Voronoi_volume_A3": 11.7, "from_the_nearest_Al_site_A": 1.73}, "host_atoms_well_off_their_sites": 1, "over_the_lowest_form_eV": {"r²SCAN": 0.44}}, {"form": "D", "antisites": ["Al on Rh"], "atoms_between_sites": ["Rh"], "Al_atom_farthest_off_a_site": {"height_A": 1.39, "neighbours_A": {"Rh": [2.21, 2.57, 2.65], "Al": [2.44, 2.46, 2.71, 2.73, 2.74]}, "next_atom_beyond_those_A": 2.96, "Voronoi_volume_A3": 13.4, "from_the_nearest_Al_site_A": 2.18, "Bader_charge_e": 1.53}, "host_atoms_well_off_their_sites": 2, "over_the_lowest_form_eV": {"r²SCAN": 0.86}}, {"form": "E", "atoms_between_sites": ["Al", "Al"], "Al_atom_farthest_off_a_site": {"height_A": 1.25, "neighbours_A": {"Rh": [2.23, 2.25, 2.55, 2.58], "Al": [2.26, 2.48, 2.53]}, "next_atom_beyond_those_A": 2.82, "Voronoi_volume_A3": 12.0, "from_the_nearest_Al_site_A": 1.14}, "host_atoms_well_off_their_sites": 2, "over_the_lowest_form_eV": {"r²SCAN": 1.07}}, {"form": "F", "antisites": ["Al on Rh"], "atoms_between_sites": ["Rh", "Rh"], "Al_atom_farthest_off_a_site": {"height_A": 1.34, "neighbours_A": {"Rh": [2.31, 2.6, 2.74, 2.87, 2.95, 3.1], "Al": [2.63, 2.65, 2.65, 2.66, 2.8, 2.85, 2.91]}, "next_atom_beyond_those_A": 3.69, "Voronoi_volume_A3": 13.8, "from_the_nearest_Al_site_A": 2.47, "Bader_charge_e": 1.64}, "host_atoms_well_off_their_sites": 3, "over_the_lowest_form_eV": {"r²SCAN": 1.23}}, {"form": "G", "atoms_between_sites": ["Al", "Al"], "Al_atom_farthest_off_a_site": {"height_A": 0.93, "neighbours_A": {"Rh": [2.16, 2.23, 2.54, 2.55], "Al": [2.24, 2.5, 2.51]}, "next_atom_beyond_those_A": 2.89, "Voronoi_volume_A3": 11.9, "from_the_nearest_Al_site_A": 1.35}, "host_atoms_well_off_their_sites": 2, "over_the_lowest_form_eV": {"r²SCAN": 1.35}}, {"form": "H", "atoms_between_sites": ["Al", "Rh"], "Al_atom_farthest_off_a_site": {"height_A": 3.19, "neighbours_A": {"Rh": [2.14, 2.45, 2.47], "Al": [2.35, 2.39, 2.69, 2.7, 2.74, 2.74]}, "next_atom_beyond_those_A": 2.81, "Voronoi_volume_A3": 12.0, "from_the_nearest_Al_site_A": 1.94, "Bader_charge_e": 1.74}, "host_atoms_well_off_their_sites": 2, "over_the_lowest_form_eV": {"r²SCAN": 2.01}}], "main_hops": [{"hop": 1, "between_forms": ["B", "B"], "atoms_that_move_A": [["Al", 1.93], ["Al", 1.14], ["Al", 1.14]], "Al_at_the_top": {"height_A": 0.0, "neighbours_A": {"Rh": [2.25, 2.25, 2.52], "Al": [2.29, 2.29, 2.4, 2.66]}, "next_atom_beyond_those_A": 2.96, "Voronoi_volume_A3": 11.7}, "top_over_its_two_ends_eV": {"r²SCAN": [0.25, 0.25]}, "top_over_the_lowest_form_eV": {"r²SCAN": 0.46}}, {"hop": 2, "between_forms": ["A", "B"], "atoms_that_move_A": [["Al", 2.15], ["Al", 0.98]], "Al_at_the_top": {"height_A": 0.3, "neighbours_A": {"Rh": [2.12, 2.21, 2.38], "Al": [2.33]}, "next_atom_beyond_those_A": 2.71, "Voronoi_volume_A3": 13.1, "Bader_charge_e": 1.6}, "top_over_its_two_ends_eV": {"r²SCAN": [0.81, 0.6]}, "top_over_the_lowest_form_eV": {"r²SCAN": 0.81}}, {"hop": 3, "between_forms": ["A", "D"], "atoms_that_move_A": [["Rh", 1.85], ["Al", 1.59]], "Rh_at_the_top": {"height_A": 0.61, "neighbours_A": {"Al": [2.13, 2.16, 2.26, 2.41], "Rh": [2.61]}, "next_atom_beyond_those_A": 2.71, "Voronoi_volume_A3": 12.2}, "top": "A saddle that converged only to 0.24 eV/Å.", "top_over_its_two_ends_eV": {"r²SCAN": [0.97, 0.11]}, "top_over_the_lowest_form_eV": {"r²SCAN": 0.97}}, {"hop": 4, "between_forms": ["B", "D"], "atoms_that_move_A": [["Al", 2.11], ["Al", 2.06], ["Rh", 1.8], ["Al", 1.14]], "Al_at_the_top": {"height_A": 0.71, "neighbours_A": {"Rh": [2.19, 2.58, 2.69, 2.71, 2.71, 2.74], "Al": [2.32, 2.44, 2.59, 2.64]}, "next_atom_beyond_those_A": 3.25, "Voronoi_volume_A3": 12.4}, "top_over_its_two_ends_eV": {"r²SCAN": [0.83, 0.17]}, "top_over_the_lowest_form_eV": {"r²SCAN": 1.03}}], "lowest_route_along_[1-10]": {"hops_in_a_repeat": 1, "repeat_A": {"[1-10]": 4.21, "[11-1]": 0.0}, "highest_hop": 1, "migration_barrier_eV": {"r²SCAN": 0.46, "PBEsol": 0.54, "RPBE": 0.45}}, "lowest_route_along_[11-1]": {"hops_in_a_repeat": 3, "repeat_A": {"[1-10]": 0.0, "[11-1]": 5.16}, "highest_hop": 4, "migration_barrier_eV": {"r²SCAN": 1.03, "PBEsol": 1.1, "RPBE": 0.96}}}], "result": {"in the perfect crystal": {"migration_barrier_eV": {"r²SCAN": 0.19, "PBEsol": 0.19, "RPBE": 0.18}}, "along [1-10]": {"migration_barrier_eV": {"r²SCAN": 0.46, "PBEsol": 0.54, "RPBE": 0.45}}, "along [11-1]": {"migration_barrier_eV": {"r²SCAN": 1.03, "PBEsol": 1.1, "RPBE": 0.96}}, "segregation_energy_eV_negative_if_bound": {"r²SCAN": -2.78, "PBEsol": -2.67, "RPBE": -2.46}, "easiest_top_over_the_lowest_state_in_the_perfect_crystal_eV": {"r²SCAN": -2.32, "PBEsol": -2.13, "RPBE": -2.01}, "easiest_direction_less_the_perfect_crystal_eV": {"r²SCAN": 0.27, "PBEsol": 0.35, "RPBE": 0.27}, "agreement": "The methods agree on the sign. In r²SCAN, PBEsol and RPBE the migration barrier is higher along the boundary. They span 0.08 eV, or 23% of the largest.", "with_the_segregation_energy_counted": {"about": "That difference plus the segregation energy is the change in the activation energy of the flux that this defect carries, while it's dilute and in equilibrium with the perfect crystal. A strongly bound one soon fills its sites, and then gains less. Another defect may carry more.", "easiest_direction_less_the_perfect_crystal_eV": {"r²SCAN": -2.52, "PBEsol": -2.32, "RPBE": -2.19}, "agreement": "The methods agree on the sign. In r²SCAN, PBEsol and RPBE that flux has a lower activation energy along the boundary. They span 0.33 eV, or 13% of the largest."}, "log10_rates": {"about": "The common logarithm of (kT/h) exp(−E/kT), per second, with that migration barrier as E. The prefactor is assumed, and entropies and correlation are left out, so it may be off by a few powers of ten. It's for a defect that is already there.", "at_100_C": {"easiest direction": {"r²SCAN": 6.7, "PBEsol": 5.6, "RPBE": 6.8, "spread": 1.2}, "perfect crystal": {"r²SCAN": 10.3, "PBEsol": 10.3, "RPBE": 10.5, "spread": 0.2}}, "at_400_C": {"easiest direction": {"r²SCAN": 9.7, "PBEsol": 9.1, "RPBE": 9.8, "spread": 0.7}, "perfect crystal": {"r²SCAN": 11.7, "PBEsol": 11.7, "RPBE": 11.8, "spread": 0.1}}}}, "structures": {"of": "the Al interstitial, at the boundary, relaxed in r²SCAN", "cell_A": [[8.4246, 5.159, 0.0], [-8.4246, 5.159, 0.0], [0.0, 0.0, 29.5467]], "boundary_at_z_A": 14.77, "symbols": "Rh Rh Rh Rh Rh Rh Rh Rh Rh Rh Rh Rh Al Al Al Al Al Al Al Al Al Al Al Al Rh Rh Rh Rh Rh Rh Rh Rh Rh Rh Rh Rh Rh Rh Rh Rh Rh Rh Rh Rh Rh Rh Rh Rh Rh Rh Rh Rh Rh Rh Rh Rh Rh Rh Rh Rh Rh Rh Rh Rh Rh Rh Rh Rh Rh Rh Rh Rh Rh Rh Rh Rh Rh Rh Rh Rh Rh Rh Rh Rh Rh Rh Rh Rh Rh Rh Rh Rh Rh Rh Rh Rh Rh Rh Rh Rh Rh Rh Rh Rh Rh Rh Rh Rh Al Al Al Al Al Al Al Al Al Al Al Al Al Al Al Al Al Al Al Al Al Al Al Al Al Al Al Al Al Al Al Al Al Al Al Al Al Al Al Al Al Al Al Al Al Al Al Al Al Al Al Al Al Al Al Al Al Al Al Al Al Al Al Al Al Al Al Al Al Al Al Al Al Al Al Al Al Al Al Al Al Al Al Al Al", "lowest_form_A": [[-2.11, 7.79, 0.0], [-4.21, 9.49, 1.37], [-4.21, 9.49, 28.17], [2.11, 2.63, 0.0], [0.0, 4.33, 1.37], [0.0, 4.33, 28.17], [2.11, 7.79, 0.0], [0.0, 9.49, 1.37], [0.0, 9.49, 28.17], [6.32, 7.79, 0.0], [4.21, 9.49, 1.37], [4.21, 9.49, 28.17], [-2.11, 5.2, 0.0], [-4.21, 6.93, 1.34], [-4.21, 6.93, 28.21], [2.11, 0.04, 0.0], [0.0, 1.77, 1.34], [0.0, 1.77, 28.21], [2.11, 5.2, 0.0], [0.0, 6.93, 1.34], [0.0, 6.93, 28.21], [6.32, 5.2, 0.0], [4.21, 6.93, 1.34], [4.21, 6.93, 28.21], [-2.1, 6.06, 2.5], [-4.21, 7.75, 3.76], [-2.1, 9.47, 4.93], [-4.21, 6.02, 6.15], [-2.1, 7.75, 7.35], [-4.2, 9.46, 8.56], [-2.1, 6.02, 9.77], [-4.19, 7.72, 10.94], [-2.12, 9.43, 12.25], [-4.24, 6.0, 13.36], [-2.7, 7.85, 14.78], [-4.24, 6.0, 16.18], [-2.12, 9.43, 17.29], [-4.19, 7.72, 18.6], [-2.1, 6.02, 19.78], [-4.2, 9.46, 20.99], [-2.1, 7.75, 22.19], [-4.21, 6.02, 23.4], [-2.1, 9.47, 24.62], [-4.21, 7.75, 25.79], [-2.11, 6.06, 27.05], [2.11, 0.9, 2.5], [0.0, 2.59, 3.76], [2.11, 4.31, 4.93], [0.0, 0.86, 6.15], [2.11, 2.58, 7.34], [0.01, 4.29, 8.52], [2.12, 0.85, 9.77], [-0.0, 2.57, 10.95], [2.12, 4.24, 12.14], [0.01, 0.89, 13.37], [2.05, 2.56, 14.77], [0.0, 0.89, 16.18], [2.12, 4.24, 17.41], [-0.0, 2.57, 18.6], [2.11, 0.86, 19.78], [0.0, 4.29, 21.02], [2.11, 2.58, 22.2], [0.0, 0.86, 23.4], [2.11, 4.31, 24.62], [0.0, 2.59, 25.79], [2.11, 0.9, 27.05], [2.11, 6.06, 2.5], [0.0, 7.75, 3.76], [2.11, 9.47, 4.93], [0.0, 6.02, 6.14], [2.11, 7.75, 7.35], [0.0, 9.47, 8.56], [2.12, 6.02, 9.76], [0.02, 7.74, 10.93], [2.16, 9.46, 12.18], [0.13, 5.83, 13.14], [1.92, 7.73, 14.77], [0.13, 5.84, 16.41], [2.16, 9.46, 17.36], [0.01, 7.74, 18.61], [2.12, 6.02, 19.79], [0.0, 9.47, 20.99], [2.11, 7.75, 22.2], [0.0, 6.02, 23.4], [2.11, 9.47, 24.62], [0.0, 7.75, 25.79], [2.11, 6.06, 27.05], [6.32, 6.05, 2.5], [4.21, 7.75, 3.76], [6.32, 9.47, 4.93], [4.22, 6.02, 6.15], [6.32, 7.74, 7.35], [4.22, 9.46, 8.56], [6.32, 6.01, 9.78], [4.23, 7.74, 10.96], [6.32, 9.42, 12.22], [4.19, 6.02, 13.38], [6.27, 7.71, 14.77], [4.18, 6.02, 16.16], [6.32, 9.42, 17.32], [4.23, 7.74, 18.59], [6.32, 6.02, 19.76], [4.22, 9.46, 20.99], [6.32, 7.74, 22.2], [4.22, 6.02, 23.4], [6.32, 9.47, 24.62], [4.21, 7.75, 25.79], [6.32, 6.06, 27.05], [-2.1, 8.62, 2.47], [-4.21, 5.18, 3.71], [-2.1, 6.89, 4.92], [-4.21, 8.61, 6.15], [-2.1, 5.17, 7.35], [-4.21, 6.88, 8.56], [-2.1, 8.6, 9.8], [-4.21, 10.31, 11.0], [-2.09, 6.87, 12.31], [-4.38, 8.62, 13.31], [-2.08, 10.32, 14.77], [-4.38, 8.62, 16.23], [-0.63, 7.08, 14.77], [-4.21, 10.31, 18.54], [-2.1, 8.6, 19.74], [-4.21, 6.88, 20.99], [-2.1, 5.17, 22.2], [-4.21, 8.61, 23.4], [-2.1, 6.89, 24.62], [-4.21, 5.18, 25.84], [-2.1, 8.62, 27.08], [2.11, 3.46, 2.47], [0.0, 0.02, 3.71], [2.11, 1.73, 4.92], [0.0, 3.45, 6.13], [2.11, 0.0, 7.35], [0.0, 1.71, 8.56], [2.12, 3.42, 9.76], [-0.01, 5.11, 10.87], [2.1, 1.71, 12.24], [-0.01, 3.38, 13.42], [2.09, 5.12, 14.77], [-0.01, 3.38, 16.13], [2.1, 1.71, 17.3], [-0.01, 5.11, 18.68], [2.12, 3.43, 19.78], [0.0, 1.71, 20.99], [2.11, 0.01, 22.2], [0.0, 3.45, 23.42], [2.11, 1.73, 24.63], [0.0, 0.02, 25.84], [2.11, 3.46, 27.08], [2.11, 8.62, 2.47], [0.0, 5.18, 3.71], [2.11, 6.89, 4.92], [0.0, 8.61, 6.14], [2.12, 5.16, 7.34], [0.01, 6.88, 8.54], [2.12, 8.6, 9.78], [-0.01, 10.33, 10.98], [2.16, 6.88, 12.22], [0.1, 8.78, 13.21], [2.12, 10.32, 14.77], [0.1, 8.78, 16.33], [2.16, 6.89, 17.33], [-0.01, 10.33, 18.56], [2.12, 8.6, 19.77], [0.01, 6.88, 21.0], [2.12, 5.16, 22.2], [0.0, 8.61, 23.4], [2.11, 6.89, 24.63], [0.0, 5.18, 25.84], [2.11, 8.62, 27.08], [6.32, 8.62, 2.47], [4.22, 5.18, 3.71], [6.32, 6.89, 4.92], [4.22, 8.61, 6.15], [6.32, 5.16, 7.36], [4.22, 6.88, 8.56], [6.32, 8.6, 9.78], [4.25, 10.32, 11.0], [6.31, 6.86, 12.27], [4.2, 8.56, 13.41], [6.18, 10.21, 14.77], [4.2, 8.56, 16.14], [6.31, 6.86, 17.28], [4.25, 10.32, 18.55], [6.32, 8.6, 19.76], [4.22, 6.88, 20.99], [6.32, 5.16, 22.19], [4.22, 8.61, 23.4], [6.32, 6.89, 24.62], [4.22, 5.18, 25.84], [6.32, 8.62, 27.08], [-2.09, 6.87, 17.24]], "top_of_the_easiest_route_A": [[-2.11, 7.79, 0.0], [-4.21, 9.49, 1.37], [-4.21, 9.49, 28.17], [2.11, 2.63, 0.0], [0.0, 4.33, 1.37], [0.0, 4.33, 28.17], [2.11, 7.79, 0.0], [0.0, 9.49, 1.37], [0.0, 9.49, 28.17], [6.32, 7.79, 0.0], [4.21, 9.49, 1.37], [4.21, 9.49, 28.17], [-2.11, 5.2, 0.0], [-4.21, 6.93, 1.34], [-4.21, 6.93, 28.21], [2.11, 0.04, 0.0], [0.0, 1.77, 1.34], [0.0, 1.77, 28.21], [2.11, 5.2, 0.0], [0.0, 6.93, 1.34], [0.0, 6.93, 28.21], [6.32, 5.2, 0.0], [4.21, 6.93, 1.34], [4.21, 6.93, 28.21], [-2.11, 6.06, 2.5], [-4.21, 7.75, 3.76], [-2.1, 9.47, 4.93], [-4.21, 6.02, 6.15], [-2.1, 7.74, 7.34], [-4.21, 9.46, 8.56], [-2.1, 6.0, 9.75], [-4.2, 7.75, 10.95], [-2.09, 9.44, 12.2], [-4.1, 6.06, 13.31], [-1.91, 7.81, 14.77], [-4.1, 6.06, 16.24], [-2.09, 9.44, 17.34], [-4.2, 7.75, 18.59], [-2.11, 6.0, 19.8], [-4.21, 9.46, 20.99], [-2.1, 7.74, 22.21], [-4.21, 6.02, 23.4], [-2.1, 9.47, 24.62], [-4.21, 7.75, 25.79], [-2.11, 6.06, 27.05], [2.11, 0.9, 2.5], [0.0, 2.59, 3.76], [2.11, 4.31, 4.93], [0.0, 0.87, 6.14], [2.11, 2.58, 7.35], [0.01, 4.31, 8.54], [2.12, 0.86, 9.79], [0.01, 2.61, 10.92], [2.13, 4.27, 12.23], [-0.05, 0.97, 13.23], [2.18, 2.56, 14.77], [-0.05, 0.98, 16.32], [2.13, 4.27, 17.32], [0.01, 2.61, 18.63], [2.12, 0.86, 19.76], [0.01, 4.31, 21.01], [2.11, 2.58, 22.19], [0.0, 0.87, 23.4], [2.11, 4.31, 24.62], [0.0, 2.59, 25.79], [2.11, 0.9, 27.05], [2.11, 6.06, 2.5], [0.0, 7.75, 3.76], [2.11, 9.47, 4.93], [0.0, 6.02, 6.13], [2.12, 7.75, 7.35], [0.01, 9.47, 8.54], [2.12, 6.01, 9.76], [0.01, 7.7, 10.82], [2.08, 9.44, 12.27], [0.02, 5.89, 13.36], [2.02, 7.81, 14.77], [0.02, 5.89, 16.18], [2.07, 9.44, 17.27], [0.01, 7.69, 18.73], [2.12, 6.01, 19.78], [0.01, 9.47, 21.01], [2.11, 7.75, 22.2], [0.0, 6.02, 23.42], [2.11, 9.47, 24.62], [0.0, 7.75, 25.79], [2.11, 6.06, 27.05], [6.32, 6.06, 2.5], [4.21, 7.75, 3.76], [6.32, 9.47, 4.93], [4.22, 6.02, 6.15], [6.32, 7.74, 7.35], [4.22, 9.46, 8.56], [6.32, 6.02, 9.78], [4.2, 7.75, 10.96], [6.33, 9.43, 12.21], [4.2, 6.01, 13.37], [6.29, 7.76, 14.77], [4.2, 6.01, 16.18], [6.33, 9.43, 17.33], [4.2, 7.75, 18.58], [6.32, 6.02, 19.77], [4.22, 9.46, 20.99], [6.32, 7.74, 22.2], [4.22, 6.02, 23.4], [6.32, 9.47, 24.62], [4.21, 7.75, 25.79], [6.32, 6.06, 27.05], [-2.1, 8.62, 2.47], [-4.21, 5.18, 3.71], [-2.1, 6.89, 4.92], [-4.21, 8.61, 6.14], [-2.1, 5.16, 7.34], [-4.21, 6.88, 8.56], [-2.11, 8.61, 9.77], [-4.21, 10.31, 11.01], [-2.08, 6.84, 12.19], [-4.17, 8.58, 13.42], [-4.17, 8.58, 16.13], [-2.08, 6.84, 17.36], [-4.21, 10.31, 18.54], [-2.11, 8.61, 19.78], [-4.21, 6.88, 20.98], [-2.1, 5.16, 22.21], [-4.21, 8.61, 23.4], [-2.11, 6.89, 24.63], [-4.21, 5.18, 25.84], [-2.11, 8.62, 27.08], [2.11, 3.46, 2.47], [0.0, 0.02, 3.71], [2.11, 1.73, 4.92], [0.0, 3.45, 6.14], [2.11, 0.01, 7.35], [0.01, 1.72, 8.56], [2.12, 3.44, 9.79], [0.02, 5.13, 10.98], [2.14, 1.72, 12.26], [0.02, 3.4, 13.42], [2.14, 5.15, 14.77], [0.02, 3.4, 16.13], [2.14, 1.72, 17.28], [0.02, 5.13, 18.57], [2.12, 3.44, 19.76], [0.01, 1.72, 20.99], [2.11, 0.01, 22.19], [0.0, 3.45, 23.4], [2.11, 1.73, 24.62], [0.0, 0.02, 25.84], [2.11, 3.46, 27.08], [2.11, 8.62, 2.47], [0.0, 5.18, 3.7], [2.11, 6.89, 4.92], [0.0, 8.61, 6.14], [2.11, 5.16, 7.35], [0.01, 6.86, 8.49], [2.12, 8.61, 9.79], [0.01, 10.32, 10.96], [2.13, 6.85, 12.25], [-0.06, 8.24, 13.06], [2.66, 10.37, 14.77], [-0.06, 8.23, 16.48], [2.13, 6.84, 17.3], [0.0, 10.32, 18.58], [2.12, 8.61, 19.76], [0.01, 6.86, 21.05], [2.11, 5.16, 22.2], [0.0, 8.61, 23.41], [2.11, 6.89, 24.63], [0.0, 5.18, 25.84], [2.11, 8.62, 27.08], [6.32, 8.62, 2.47], [4.22, 5.18, 3.71], [6.32, 6.89, 4.92], [4.22, 8.61, 6.14], [6.32, 5.17, 7.35], [4.22, 6.88, 8.56], [6.32, 8.6, 9.79], [4.21, 10.31, 11.0], [6.28, 6.89, 12.24], [4.24, 8.55, 13.4], [6.32, 10.32, 14.77], [4.24, 8.55, 16.14], [6.28, 6.89, 17.31], [4.21, 10.31, 18.54], [6.32, 8.6, 19.76], [4.22, 6.88, 20.98], [6.32, 5.17, 22.2], [4.22, 8.61, 23.4], [6.32, 6.89, 24.62], [4.21, 5.18, 25.84], [6.32, 8.62, 27.08], [-2.21, 10.37, 14.77], [0.36, 9.7, 14.78]]}, "notes_on_the_results": {"doubts": ["For the Al interstitial, at the boundary: its route along [11-1] passes a form with an atom on another element's site, and such routes weren't sought systematically."]}, "run_times": ["search for forms and paths on the learned potential PET-MAD (193 atoms): 3,965 s on 16 vCPUs (AMD EPYC).", "r²SCAN relaxations of forms, paths and saddles in the DFT code, 31 runs (129 to 193 atoms): 114 to 8,769 s each on 8 vCPUs (AMD EPYC, Intel Xeon).", "search for forms and paths on the learned potential PET-MAD, 15 runs (129 to 193 atoms): 3 to 2,689 s each on 8 vCPUs (AMD EPYC, Intel Xeon).", "r²SCAN single point, with a search for lower electronic states, in the DFT code, 14 runs (128 to 193 atoms): 207 to 5,072 s each on 16 vCPUs (AMD EPYC, Intel Xeon, Intel Xeon 6975P-C).", "PBEsol stresses of the perfect crystal, for its lattice, in the DFT code (2 atoms): 10 s on 16 vCPUs (AMD EPYC).", "PBEsol single point, with a search for lower electronic states, in the DFT code, 3 runs (193 atoms): 22 to 29 s each on one H100.", "RPBE stresses of the perfect crystal, for its lattice, in the DFT code (2 atoms): 8 s on 16 vCPUs (AMD EPYC).", "RPBE single point, with a search for lower electronic states, in the DFT code, 3 runs (193 atoms): 24 to 28 s each on one H100.", "PBEsol single point, with a search for lower electronic states, in the DFT code, 2 runs (128 to 192 atoms): 87 to 437 s each on 16 vCPUs (AMD EPYC).", "RPBE single point, with a search for lower electronic states, in the DFT code, 2 runs (128 to 192 atoms): 80 to 378 s each on 16 vCPUs (AMD EPYC).", "r²SCAN single point, with a search for lower electronic states, in the DFT code, 3 runs (129 atoms): 26 to 28 s each on one H200.", "PBEsol single point, with a search for lower electronic states, in the DFT code, 3 runs (129 atoms): 15 to 18 s each on one H200.", "RPBE single point, with a search for lower electronic states, in the DFT code, 3 runs (129 atoms): 16 to 21 s each on one H200.", "r²SCAN relaxation (129 atoms): 269 s on 8 vCPUs (AMD EPYC).", "r²SCAN single point, with a search for lower electronic states, in the DFT code, 3 runs (129 to 433 atoms): 38 to 133 s each on one H100.", "r²SCAN relaxation (433 atoms): 16 s on one H100."]}